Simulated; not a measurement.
{"subject": "Segregation of W to the (11-21)[1-100] symmetric tilt boundary of Ru (hcp)", "series": ["Guests at the (11-21)[1-100] symmetric tilt boundary of Ru (hcp), in which the guest changes", "W at the grain boundaries of Ru (hcp), in which the boundary changes", "W at the (11-21)[1-100] symmetric tilt boundary of hcp metals, in which the host changes"], "method": "Plane-wave PAW r²SCAN, at a cutoff of 450 eV, with no spin–orbit coupling, zero-point energy or entropy. The periodic cell has 160 sites and one guest for every 0.84 nm² of the boundary, 9.4 Å from its images. Its size is fixed, and its second boundary, whose atoms are held, is 12.9 Å away. The learned potential PET-MAD proposed forms at the boundary from 21 starts. r²SCAN relaxed 6 of those forms, mostly the likeliest to be lowest. The perfect crystal, in a cell of 96 sites, was searched likewise. The starts had the guest both on sites and in holes, and an atom that it replaces goes to the perfect crystal. A guest beside a vacancy wasn't tried, and a large one may lie lower there. Relaxations ran to 0.015 eV/Å, looser than the program's default, on 5 k-points with a Gaussian smearing of 0.25 eV. Each energy is a single point on 29 k-points, at a smearing of 0.15 eV, with a search for lower electronic states, extrapolated to no smearing. In those the program solves a few k-points and interpolates to the rest, which isn't its default, and the search's trials take a coarser mesh. The other cells' meshes are about as dense. The other methods are such single points on r²SCAN's lowest structures, scaled to their own volume of Ru: PBEsol (360 eV, lengths × 0.9954) and RPBE (360 eV, lengths × 1.0116). Neighbours are an element's atoms up to 1.25 times as far as its nearest. A segregation energy is a form's energy less that of the guest's lowest form in the perfect crystal, so a negative one means that the boundary binds it. Whether the guest would dissolve or precipitate isn't tested.", "known_errors": "In our tests on 14 cases in metals, twice the area moved the lowest segregation energy by 0.04 eV on average (6% of the mean size, and at most 0.20 eV), and the change in the work of separation by 0.05 eV on average (5% of the mean size, and at most 0.39 eV). Harder searches on other potentials found a form over 0.05 eV lower, in the bulk or at the boundary, in none of 40 random cases, and on the faces in 1 of 40.", "lab_check": "This sort missed its lab check, of segregation energies in metals. Differences between guests' enthalpies in one metal were off by 0.43 eV, or 139% of their measured size. The median of three of our higher-energy boundaries stood for a polycrystal. Ours is the lowest site's energy at 0 K, while a measurement is made hot, and averages over many sites.", "clean_boundary": {"method": "r²SCAN", "crystal": "hcp", "disorientation_deg": 35.21, "energy_J_m2": 0.995, "excess_volume_A": 0.05, "work_of_separation_J_m2": 6.13, "roomiest_hole_radius_A": 1.89, "roomiest_hole_radius_in_the_bulk_A": 1.89, "repeat_in_coincidence_cells": 1, "found_by": "A search of 2,897 trials on interatomic potentials, ranked by the learned PET-MAD, varied the grains' slide, the boundary's number of atoms and its repeat, at the crystal's composition. r²SCAN relaxed the lowest candidates, and this is the lowest of those that ended soundly, or the simplest that ties with it."}, "in_the_perfect_crystal": [{"form": "in place of Ru", "r²SCAN": {"site_without_the_guest": {"neighbours": "12 Ru at a mean 2.67 Å", "Voronoi_volume_A3": 13.5}, "guest_to_neighbours_A": {"Ru": [2.65, 2.65, 2.65, 2.65, 2.65, 2.65, 2.72, 2.72, 2.72, 2.72, 2.72, 2.72]}, "guest_Voronoi_volume_A3": 13.7, "largest_move_of_the_host_A": 0.02, "guest_Bader_charge_e": 0.91}}], "at_the_boundary": [{"form": "in place of Ru, 1.3 Å from the plane (the roomiest site)", "such_places_per_nm2": 9.55, "r²SCAN": {"site_without_the_guest": {"neighbours": "12 Ru at a mean 2.70 Å", "Voronoi_volume_A3": 13.7}, "guest_to_neighbours_A": {"Ru": [2.57, 2.57, 2.59, 2.65, 2.67, 2.68, 2.69, 2.71, 2.74, 2.74, 2.92, 3.11]}, "guest_Voronoi_volume_A3": 13.9, "largest_move_of_the_host_A": 0.08, "guest_Bader_charge_e": 0.91, "segregation_energy_eV": -0.17}}, {"form": "in place of Ru, 0.7 Å from the plane", "such_places_per_nm2": 9.55, "r²SCAN": {"site_without_the_guest": {"neighbours": "12 Ru at a mean 2.71 Å", "Voronoi_volume_A3": 13.7}, "guest_to_neighbours_A": {"Ru": [2.53, 2.58, 2.61, 2.64, 2.66, 2.69, 2.7, 2.7, 2.72, 2.8, 2.97, 3.06]}, "guest_Voronoi_volume_A3": 14.0, "largest_move_of_the_host_A": 0.06, "guest_Bader_charge_e": 0.9, "segregation_energy_eV": -0.15}}, {"form": "in place of Ru, on the plane", "such_places_per_nm2": 4.77, "r²SCAN": {"site_without_the_guest": {"neighbours": "12 Ru at a mean 2.70 Å", "Voronoi_volume_A3": 13.7}, "guest_to_neighbours_A": {"Ru": [2.56, 2.57, 2.62, 2.62, 2.67, 2.67, 2.73, 2.73, 2.76, 2.76, 2.9, 2.9]}, "guest_Voronoi_volume_A3": 13.9, "largest_move_of_the_host_A": 0.05, "guest_Bader_charge_e": 0.87, "segregation_energy_eV": -0.13}}, {"form": "in place of Ru, 1.9 Å from the plane", "such_places_per_nm2": 9.55, "r²SCAN": {"site_without_the_guest": {"neighbours": "12 Ru at a mean 2.68 Å", "Voronoi_volume_A3": 13.6}, "guest_to_neighbours_A": {"Ru": [2.58, 2.63, 2.65, 2.65, 2.67, 2.68, 2.7, 2.72, 2.72, 2.75, 2.79, 2.8]}, "guest_Voronoi_volume_A3": 13.8, "largest_move_of_the_host_A": 0.09, "guest_Bader_charge_e": 0.9, "segregation_energy_eV": -0.11}}, {"form": "in place of Ru, 2.6 Å from the plane (the tightest site)", "such_places_per_nm2": 9.55, "r²SCAN": {"site_without_the_guest": {"neighbours": "12 Ru at a mean 2.67 Å", "Voronoi_volume_A3": 13.4}, "guest_to_neighbours_A": {"Ru": [2.63, 2.63, 2.65, 2.65, 2.66, 2.66, 2.69, 2.7, 2.73, 2.73, 2.73, 2.74]}, "guest_Voronoi_volume_A3": 13.6, "largest_move_of_the_host_A": 0.05, "guest_Bader_charge_e": 0.91, "segregation_energy_eV": -0.05}}, {"form": "in place of Ru, 3.2 Å from the plane", "such_places_per_nm2": 9.55, "r²SCAN": {"site_without_the_guest": {"neighbours": "12 Ru at a mean 2.67 Å", "Voronoi_volume_A3": 13.4}, "guest_to_neighbours_A": {"Ru": [2.62, 2.65, 2.65, 2.66, 2.66, 2.67, 2.68, 2.69, 2.72, 2.72, 2.74, 2.75]}, "guest_Voronoi_volume_A3": 13.7, "largest_move_of_the_host_A": 0.05, "guest_Bader_charge_e": 0.91, "segregation_energy_eV": -0.05}}], "lowest_form": {"segregation_energy_eV": {"r²SCAN": -0.17, "PBEsol": -0.17, "RPBE": -0.15}, "agreement": "The methods agree on the sign. In r²SCAN, PBEsol and RPBE the boundary binds the guest. They span 0.02 eV, or 12% of the largest."}, "cohesion": {"method": "The cell is parted at the weakest cut that was found for the clean boundary (others may be as weak) by 13 Å of vacuum, with a dipole correction, and relaxed. The change in the work of separation is the guest's energy on the faces less that in its lowest form at the boundary (Rice and Wang's measure), so a positive one strengthens it and a negative one embrittles it. This is ideal brittle parting, with no plasticity, and it matters only as far as the guest gathers there. r²SCAN relaxed 3 of the potential's forms on the faces.", "lab_check": "This sort passed its lab check, of the sign of a guest's effect on cohesion in metals. Most of those measurements are loose, and the size of the change is unchecked.", "doubts": ["Some of these results are doubtful; see the notes after them."], "with_the_guest_in_its_lowest_form_on_or_just_under_either_face": {"form": "in place of Ru, 1.6 Å beneath the outermost plane of a face", "r²SCAN": {"site_without_the_guest": {"neighbours": "11 Ru at a mean 2.66 Å", "Voronoi_volume_A3": 14.4}, "guest_to_neighbours_A": {"Ru": [2.48, 2.63, 2.65, 2.65, 2.66, 2.67, 2.69, 2.73, 2.75, 2.76, 2.81]}, "guest_Voronoi_volume_A3": 14.8, "largest_move_of_the_host_A": 0.05, "guest_Bader_charge_e": 0.93, "change_in_work_function_eV": 0.01, "segregation_energy_eV": -0.29}, "change_in_work_of_separation_eV_per_guest": {"r²SCAN": -0.11, "PBEsol": -0.15, "RPBE": -0.13}, "at_this_coverage": {"r²SCAN": {"J_m2": -0.02, "percent_of_the_clean_work": -0.3}}, "agreement": "The methods agree on the sign. In r²SCAN, PBEsol and RPBE it lowers the work of separation of the boundary. They span 0.04 eV, or 27% of the largest."}, "with_the_guest_left_where_that_cut_finds_it": "That cut misses the guest, which stays 1.1 Å under a face.", "notes_on_the_results": {"doubts": ["In r²SCAN, on the faces, the cell without the guest is magnetic, which may be an artefact."]}}, "structure": {"about": "The lowest form at the boundary, relaxed in r²SCAN, in Å, from the guest outwards. The boundary is normal to z.", "cell": [[9.367, 0.0, 0.0], [-4.684, 8.943, 0.0], [0.0, 0.0, 25.881]], "atoms": "W 0.00 0.00 0.00; Ru -1.45 -2.02 0.63; Ru 2.18 0.31 1.32; Ru -1.49 2.02 -0.62; Ru 0.84 1.62 -1.92; Ru 0.86 -2.45 -0.64; Ru -0.32 -0.02 2.66; Ru -2.33 -0.41 -1.29; Ru 0.04 -0.83 -2.58; Ru 2.38 -0.41 -1.30; Ru 0.94 2.50 0.62; Ru -2.56 0.32 1.37; Ru 1.16 -2.04 2.04; Ru -1.18 2.43 2.03; Ru -1.52 1.20 -3.21; Ru -1.51 -2.85 -1.93; Ru 3.20 2.01 -0.62; Ru 3.23 -2.02 0.60; Ru 1.18 2.00 3.27; Ru 0.02 4.06 -1.28; Ru -1.16 -2.47 3.27; Ru -0.15 -4.17 1.32; Ru 2.02 -0.42 3.93; Ru -3.80 2.45 0.61; Ru -3.55 -2.03 2.04; Ru -3.85 1.62 -1.93; Ru 0.83 0.79 -4.51; Ru 0.82 -3.27 -3.22; Ru -2.30 -1.24 -3.86; Ru -4.67 0.00 -0.02; Ru 3.16 1.21 -3.22; Ru 3.17 -2.86 -1.92; Ru 2.39 -1.24 -3.86; Ru -2.66 -0.41 3.93; Ru -1.13 1.62 4.57; Ru -2.30 -4.45 -0.04; Ru -2.29 3.65 -2.57; Ru 0.04 3.23 -3.87; Ru 2.35 -4.47 -0.02; Ru 2.39 3.66 -2.57; Ru 4.38 0.00 2.67; Ru -3.49 2.01 3.28; Ru -0.34 -0.84 5.22; Ru 3.52 -2.46 3.28; Ru 0.04 -1.65 -5.16; Ru 4.72 -0.84 -2.57; Ru 1.21 -2.86 4.57; Ru 2.02 4.46 2.65; Ru -0.31 4.06 3.93; Ru -2.64 4.46 2.66; Ru -3.86 0.79 -4.52; Ru -1.52 0.38 -5.78; Ru 3.56 1.61 4.57; Ru -1.52 -3.68 -4.52; Ru 5.54 -2.46 -0.62; Ru 1.22 1.19 5.87; Ru 4.49 -4.16 1.35; Ru -2.30 2.82 -5.15; Ru -4.68 4.06 -1.29; Ru 2.38 2.83 -5.15; Ru 3.17 0.39 -5.78; Ru 3.17 -3.68 -4.51; Ru 2.00 3.63 5.21; Ru -5.88 2.45 2.04; Ru -1.12 -3.28 5.87; Ru 4.34 -0.84 5.22; Ru -4.64 3.23 -3.87; Ru 0.04 2.42 -6.43; Ru -2.68 3.63 5.21; Ru -3.46 1.19 5.86; Ru 2.01 -1.25 6.51; Ru 0.82 -0.03 -7.08; Ru -2.30 -2.05 -6.43; Ru 0.83 -4.09 -5.79; Ru -2.68 -1.25 6.52; Ru 2.38 -2.06 -6.43; Ru 5.51 -3.27 -3.22; Ru 4.72 -1.65 -5.15; Ru -0.34 3.22 6.51; Ru -1.12 0.78 7.16; Ru -5.00 4.06 3.93; Ru 3.56 -3.28 5.86; Ru -0.33 -1.66 7.79; Ru 5.90 -2.86 4.57; Ru 3.56 0.78 7.16; Ru -3.86 -0.03 -7.08; Ru 0.04 -2.47 -7.73; Ru 1.22 -3.69 7.16; Ru -4.64 2.42 -6.43; Ru -2.30 2.00 -7.73; Ru 2.38 2.01 -7.73; Ru -1.52 4.44 -7.08; Ru -1.52 -0.45 -8.37; Ru 2.01 2.82 7.79; Ru 1.22 0.38 8.43; Ru -2.68 2.82 7.79; Ru -5.02 3.22 6.51; Ru 3.17 -0.45 -8.37; Ru 5.51 -4.09 -5.79; Ru 4.35 -1.66 7.79; Ru -3.46 0.38 8.43; Ru 0.01 1.58 -9.01; Ru 0.82 4.02 -8.37; Ru 4.73 -2.47 -7.73; Ru -0.34 2.41 9.07; Ru -1.12 -4.09 8.43; Ru 2.00 -2.06 9.08; Ru -2.68 -2.06 9.07; Ru 0.86 -0.84 -9.67; Ru -2.33 -2.89 -9.01; Ru 2.35 -2.89 -9.01; Ru -1.12 -0.03 9.72; Ru 5.90 -3.69 7.16; Ru 3.56 -4.09 8.43; Ru -3.86 4.02 -8.37; Ru -4.68 1.58 -9.01; Ru 3.57 -0.03 9.72; Ru -6.20 4.45 -7.08; Ru -3.82 -0.84 -9.67; Ru -1.48 3.63 -9.67; Ru -2.33 1.17 -10.28; Ru 2.35 1.17 -10.28; Ru -5.02 2.41 9.08; Ru -0.34 -2.47 10.38; Ru 2.00 2.00 10.38; Ru 1.22 4.44 9.72; Ru 0.01 -3.30 -10.28; Ru -2.68 2.00 10.38; Ru -1.46 -1.27 -10.90; Ru 1.22 -0.45 11.02; Ru -3.46 4.44 9.72; Ru 0.89 3.20 -10.90; Ru 3.23 -1.27 -10.90; Ru 4.35 -2.47 10.38; Ru -3.46 -0.45 11.01; Ru -0.15 0.87 -11.62; Ru -0.31 1.57 11.66; Ru 4.69 -3.30 -10.28; Ru -1.12 4.02 11.01; Ru -3.80 3.20 -10.90; Ru -6.16 3.63 -9.67; Ru 2.04 -2.90 11.65; Ru -2.65 -2.90 11.65; Ru 2.19 -3.60 -11.62; Ru -1.16 -0.84 12.32; Ru -2.49 -3.60 -11.62; Ru 1.16 -1.27 -12.34; Ru -4.83 0.87 -11.62; Ru -4.99 1.57 11.66; Ru -1.18 3.20 -12.34; Ru 3.53 -0.84 12.32; Ru 1.19 3.63 12.32; Ru -3.52 -1.27 -12.34; Ru -5.81 4.02 11.01; Ru 2.04 1.17 12.92; Ru -2.65 1.17 12.92; Ru -3.50 3.63 12.32; Ru -0.31 -3.30 12.92; Ru -5.86 3.20 -12.34; Ru 4.38 -3.30 12.92"}, "run_times": ["relaxations with the learned potential PET-MAD, which propose the guest's sites, 3 runs (96 to 160 atoms): 101 to 176 s each on 16 vCPUs (AMD EPYC, Intel Xeon).", "r²SCAN relaxation, 4 runs (96 to 97 atoms): 79 to 957 s each on 8 vCPUs (AMD EPYC).", "r²SCAN single point, with a search for lower electronic states, in the DFT code, 2 runs (96 atoms): 659 to 1,016 s each on 8 vCPUs (AMD EPYC).", "PBEsol stresses of the perfect crystal, for its lattice, in the DFT code (2 atoms): 13 s on 16 vCPUs (AMD EPYC).", "PBEsol single point, with a search for lower electronic states, in the DFT code, 2 runs (96 atoms): 295 to 507 s each on 8 vCPUs (AMD EPYC).", "RPBE stresses of the perfect crystal, for its lattice, in the DFT code (2 atoms): 13 s on 16 vCPUs (AMD EPYC).", "RPBE single point, with a search for lower electronic states, in the DFT code, 2 runs (96 atoms): 255 to 516 s each on 8 vCPUs (AMD EPYC).", "r²SCAN relaxation, 16 runs (160 atoms): 11 to 111 s each on one H200.", "r²SCAN relaxation (160 atoms): 15 s on one H100.", "r²SCAN single point, with a search for lower electronic states, in the DFT code, 14 runs (160 atoms): 57 to 249 s each on one H200.", "r²SCAN single point, with a search for lower electronic states, in the DFT code (160 atoms): 63 s on one H100.", "PBEsol single point, with a search for lower electronic states, in the DFT code, 4 runs (160 atoms): 25 to 104 s each on one H200.", "RPBE single point, with a search for lower electronic states, in the DFT code, 3 runs (160 atoms): 30 to 50 s each on one H100.", "RPBE single point, with a search for lower electronic states, in the DFT code, 2 runs (160 atoms): 42 to 48 s each on one H200.", "PBEsol single point, with a search for lower electronic states, in the DFT code (160 atoms): 53 s on one H100."]}